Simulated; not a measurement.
{"material": "amorphous Ge₁₆Sb₁₂Ga₁₁Se₆₁", "family": "chalcogenide glasses", "design": {"Ge": 16, "As": 0, "Sb": 12, "Si": 0, "Ga": 11, "chalcogens": {"Se": 100}}, "nominal_atomic_percent": {"Ge": 16, "Sb": 12, "Ga": 11, "Se": 61.0}, "method": "One small cell of this glass, which a learned potential quenched from the melt. r²SCAN-D3 in the DFT code relaxed the atoms without spin, in a cell whose volume the potential had set, and HSE06 was run on the result. A gap lies between a cell's highest filled and lowest empty levels at Γ. The gap without tail states leaves about four orbitals per hundred atoms out of each band. The formation energy is from the elements' crystals, with no correction. The quench is many orders of magnitude faster than any real melt's, and the glass has no hydrogen or pores, so a deposited film may be denser or lighter. This composition may crystallise or unmix when it is really melted. In tests r²SCAN-D3 lowered the potential's resting cells by 20 to 75 meV/atom, so the potential's structures are approximate.", "check_against_measurements": "None of these values has been checked against measurements.", "atoms_in_the_cell": {"Ga": 9, "Ge": 13, "Sb": 9, "Se": 48}, "shows_crystalline_order": false, "formation_energy_ev_per_atom": -0.317, "r2scan_gap_ev": 1.334, "r2scan_gap_without_tail_states_ev": 1.84, "hse06_gap_ev": 1.796, "hse06_gap_without_tail_states_ev": 2.332, "relaxation": {"converged": true, "steps": 35, "energy_change_ev": -3.887, "largest_force_left_ev_per_angstrom": 0.036}, "structure_from_the_learned_potential": {"cubic_cell_side_angstrom": 13.219, "positions_angstrom": {"Ga": [[1.101, 2.155, 2.575], [9.486, 6.797, 0.94], [12.218, 11.925, 3.952], [0.98, 8.95, 3.848], [5.596, 7.604, 12.252], [3.574, 0.054, 7.94], [4.19, 1.785, 4.872], [11.212, 7.579, 11.125], [3.046, 4.974, 3.223]], "Ge": [[3.357, 7.97, 10.143], [5.054, 3.334, 8.198], [9.684, 8.65, 8.627], [9.911, 11.305, 10.336], [11.548, 1.168, 11.301], [10.749, 12.08, 0.7], [1.079, 0.005, 0.315], [12.612, 5.191, 2.833], [6.845, 4.12, 11.386], [2.812, 11.945, 5.101], [6.279, 12.115, 5.723], [8.92, 4.56, 2.954], [3.935, 7.951, 2.034]], "Sb": [[12.452, 7.358, 6.822], [3.288, 2.113, 10.854], [11.553, 4.407, 9.582], [9.536, 11.705, 6.674], [1.836, 7.803, 0.337], [4.117, 6.865, 6.204], [7.972, 1.35, 0.436], [8.838, 1.228, 4.25], [3.702, 11.502, 10.918]], "Se": [[1.339, 5.396, 1.433], [5.343, 1.165, 9.275], [2.39, 7.567, 8.018], [5.072, 5.968, 2.537], [13.114, 2.35, 9.823], [12.244, 4.802, 7.118], [5.374, 9.284, 0.741], [3.379, 12.733, 13.186], [12.663, 11.922, 12.367], [8.9, 11.526, 12.488], [10.936, 8.415, 0.099], [5.168, 13.008, 3.839], [2.878, 3.827, 8.921], [5.642, 3.339, 5.91], [11.157, 0.414, 5.342], [3.487, 2.63, 2.686], [9.953, 8.027, 6.4], [8.098, 10.442, 8.93], [7.848, 10.545, 4.997], [0.816, 9.799, 1.656], [0.25, 10.562, 5.53], [2.269, 1.086, 6.148], [10.599, 0.049, 9.284], [1.902, 9.622, 11.158], [3.439, 8.805, 4.295], [9.209, 6.817, 9.973], [7.758, 0.508, 6.774], [10.676, 10.719, 2.623], [7.39, 6.077, 12.762], [12.949, 3.26, 4.123], [12.381, 7.242, 4.081], [8.537, 6.876, 3.116], [0.645, 2.307, 0.216], [0.979, 12.922, 2.761], [11.649, 9.657, 9.678], [6.601, 4.86, 9.145], [10.416, 1.115, 1.474], [5.597, 8.676, 10.078], [2.275, 5.265, 5.424], [3.528, 6.219, 11.787], [7.112, 3.26, 2.08], [13.077, 6.132, 10.769], [8.739, 2.709, 11.57], [4.567, 11.192, 7.128], [9.458, 3.61, 5.029], [1.88, 12.786, 9.56], [10.783, 4.631, 1.268], [5.021, 3.176, 12.571]]}}, "structure_relaxed_by_dft": {"cubic_cell_side_angstrom": 13.219, "positions_angstrom": {"Ga": [[0.938, 2.215, 2.487], [9.351, 6.585, 0.934], [12.342, 12.04, 4.45], [1.173, 9.121, 4.289], [5.541, 7.637, 12.144], [3.496, 0.166, 7.781], [4.403, 1.978, 4.674], [11.005, 7.779, 11.366], [2.85, 4.827, 2.919]], "Ge": [[3.311, 7.862, 10.013], [5.07, 3.419, 8.19], [9.426, 8.672, 8.751], [9.643, 11.564, 10.195], [11.46, 1.24, 11.32], [10.738, 11.772, 0.687], [0.979, 13.173, 0.235], [12.323, 5.625, 2.809], [6.746, 4.069, 11.459], [2.924, 12.081, 4.747], [6.396, 12.206, 5.636], [8.958, 4.324, 2.934], [3.977, 8.105, 1.954]], "Sb": [[0.097, 7.471, 7.677], [3.161, 2.072, 10.74], [11.624, 4.518, 9.778], [9.613, 10.596, 5.951], [1.724, 7.957, 0.485], [4.617, 6.453, 5.264], [7.925, 1.231, 0.489], [9.289, 0.998, 4.56], [3.433, 11.41, 10.677]], "Se": [[1.176, 5.487, 1.299], [5.286, 1.191, 9.133], [2.768, 7.217, 7.802], [5.006, 5.962, 2.621], [13.147, 2.434, 9.869], [12.551, 5.043, 7.43], [5.587, 9.272, 0.714], [3.156, 12.342, 13.107], [12.628, 12.177, 12.023], [8.737, 11.698, 12.339], [10.594, 8.475, 0.353], [5.618, 0.099, 3.721], [2.815, 3.771, 8.793], [5.817, 3.516, 5.912], [11.588, 0.651, 5.7], [3.429, 2.533, 2.508], [9.812, 8.034, 6.559], [7.949, 10.544, 8.874], [7.28, 10.147, 4.923], [0.528, 9.594, 2.062], [0.83, 10.972, 5.847], [2.455, 1.21, 5.895], [10.637, 0.166, 9.21], [1.701, 9.523, 10.62], [3.672, 8.946, 4.215], [9.089, 6.89, 10.181], [7.889, 0.329, 6.836], [10.729, 10.539, 3.608], [7.124, 5.969, 12.93], [12.923, 3.515, 3.952], [13.009, 7.423, 5.104], [8.556, 6.631, 3.196], [0.777, 2.299, 0.083], [0.73, 12.992, 2.672], [11.341, 9.772, 9.823], [6.674, 4.836, 9.186], [10.32, 0.976, 1.426], [5.514, 8.667, 9.964], [2.445, 5.162, 5.21], [3.532, 6.27, 11.77], [7.106, 3.112, 2.153], [12.939, 6.385, 11.049], [8.584, 2.607, 11.557], [4.478, 11.372, 6.879], [9.528, 3.543, 5.073], [1.753, 12.846, 9.293], [10.538, 4.43, 1.074], [4.872, 3.113, 12.49]]}}, "run_times": ["a learned potential's quench at 0.5 K/ps in LAMMPS, 4 melts to a run, 4 runs (400 atoms): 5,411 to 7,673 s each on 4 vCPUs (AMD EPYC).", "a learned potential's quench of 6 small cells in LAMMPS (80 atoms): 299 s on 4 vCPUs (AMD EPYC).", "r²SCAN-D3 relaxation, 6 runs (77 to 80 atoms): 131 to 530 s each on 16 vCPUs (AMD EPYC).", "r²SCAN-D3 single point, 6 runs (77 to 80 atoms): 8 to 16 s each on 16 vCPUs (AMD EPYC, Intel Xeon).", "HSE06 single point, 6 runs (77 to 80 atoms): 27 to 92 s each on 16 vCPUs (AMD EPYC, Intel Xeon)."]}